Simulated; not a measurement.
{"film": "amorphous In–Ga–Zn oxide (In:Ga:Zn = 3:1:1)", "defect": "one F in place of an O", "series": "F atoms in place of O in amorphous In–Ga–Zn oxide (In:Ga:Zn = 3:1:1), from site to site", "method": "Plane-wave PAW DFT in our DFT code, at the one k-point (¼, ¼, ¼) and at the film's own fixed lattice. r²SCAN found the structures, with the middle of a smooth cutoff at 330 eV in the searches and then at 540 eV. HSE06, DD-PBE0 and HISS are single points at those structures, at 510 eV. DD-PBE0 has 1/ε∞ = 0.26 of exact exchange, by the film's calculated ε∞, and HISS is a double range-separated hybrid. An even number of electrons was relaxed without spin, and then tested for a lower magnetic state in r²SCAN, but not in the hybrids. \"HSE06, relaxed\" is no single point, but has each structure converged again in HSE06. At each charge DFT relaxed starting structures about the site. Where a first round of those gave a form of the wanted sort, with an even number of electrons, a learned potential proposed more. The lowest form of that sort was taken, which needn't be the lowest in the cell. Where hops were searched, it then settled, step by step, into any lower minimum that it reaches with its charge kept, either over less than 0.2 eV or, if that minimum is no hop away, by a way no higher than its lowest hop. The film wasn't annealed about it. At +1 it's the ion F⁻ at the chosen O's site, or within 2.5 Å of it. At −1, r²SCAN searched for a form that traps two further electrons on metals, of which one lies within 4.2 Å of that site or of the ion. Where there is none, or the level (+1/−1) lies over the conduction edge, it's a shallow donor as far as this search shows, and any such trap is at most metastable. Its starts had the ion at or beside its site, so that form and level are for an ion that has had no time to diffuse away. Parting into a neutral vacancy and a distant ion is often lower, and is estimated apart, where both were calculated. That adds the vacancy's formation energy to that of the added ion that is its cell's lowest in r²SCAN, with no interaction or barrier. Charge 0 wasn't searched, since all three traps of one electron that we tested gave it to the band in a larger cell. A hop moves the defect by over 1.5 Å, or changes which anions are bonded to each other. It keeps its charge all the way, and in r²SCAN has a barrier back of at least 0.15 eV. Ways on which the charge leaves for a band weren't aimed at, and don't count. A move of under 2.5 Å counts only if the ion both loses a metal and gains one. Changing places with an O was hardly searched. A hop may only cross the void that it's in, and leaving that can take several times as much, so the lowest doesn't show how mobile it is. Its hops were aimed at places between the film's atoms. Most leave its own site vacant, though an O may move in. Those by way of a second vacancy, which may be far lower, weren't searched. A hop's barrier is r²SCAN's highest saddle over the start, with no zero-point energy or correction for images. Where it has several, those within 0.1 eV of that one were tested too, and some lower ones, as where its prefactor is large. Its rate adds the waiting time over any of them that lengthens the wait by a quarter or more in some method. An untested one may still be the slowest. A rate is along that one way, and counts no time in any minimum but the start. A hop's end may fall further. A single hop may be undone, so these aren't the activation energies of diffusion. Climbing-image nudged elastic bands (NEBs) ran towards the likeliest neighbouring minima. A saddle was sought at each hump, and any that converged was relaxed down both sides, until saddles, or NEBs with no hump, joined the two ends, or a few rounds had run. The lowest hops found are given, with each sort of end in turn. Rates are from harmonic transition-state theory with quantum modes and no thermal expansion, times Skodje and Truhlar's tunnelling factor for a parabolic barrier. A prefactor is one saddle's rate divided by exp(−barrier/kT), so it includes the zero-point energy, which the barrier leaves out. Every method's rate has r²SCAN's prefactor, in which any other mode within 15 cm⁻¹ of zero counts as 15. The modes are the whole cell's, at the lower cutoff. Structures and charges are r²SCAN's. A way that was still unjoined after a few rounds of NEBs was dropped, unless those put it under every joined hop, in which case more were run. In, Ga and Zn count as bonded to O, F or N within 2.65, 2.35 and 2.5 Å, and to Cl within 0.35 more. Two anions are bonded within 2.1 Å, or 2.3 with Cl. A metal's count of O leaves out an added O₂. Its bond to O is broken or made if it passes that length by 0.15 Å on both sides.", "film's_making": "The film is modelled by 8 cubic, periodic and stoichiometric cells of 168 atoms, with no surface and no hydrogen of their own. A learned potential cooled each from a melt, at 10 K/ps from 1,900 to 700 K, at no pressure. r²SCAN relaxed the cells to zero pressure, though a cube keeps a shear stress of about 1 GPa, and aged them: it put a vacancy (neutral, and +2) or a proton at each O, or a hydride beside each metal atom, relaxed, undid that and relaxed again, and kept any form that was over 0.04 eV lower with no O–O or metal–metal bond. A wider search can still find lower ones. A sputtered or ALD film isn't made so, and its structure may differ.", "known_errors": "At 14 sites of seven such defects in two compositions, r²SCAN's search was repeated with about twice the starts and paths. Two, of F and Cl in an O's place, found lower starts and hadn't ended. Of the others' 14 lowest barriers, eight stayed within 0.05 eV, and six fell, by 3 to 23%, so a lower hop is often missed. Converged again in cells four times as large, in r²SCAN at the lower cutoff, 13 barriers moved by 0.06 eV (root mean square; 4% of their mean), and one of them by about 20%. Another, which moves 26 atoms, didn't converge there. At the same structures, 94 r²SCAN barriers, none of them O₂'s, differed in VASP by 0.05 eV (root mean square; 4% of their mean), and the oxide ion's by 9%. Against the RPA at the same structures, 131 barriers of F, Cl, N₂ and the oxide ion differed by 8% in r²SCAN, 4% in HSE06, 5% in DD-PBE0 and 14% in HISS (root mean squares, over their mean of 1.3 eV). These defects' prefactors weren't tested, and nor was the harmonic approximation.", "lab_check": "We know of no measured barrier or rate that is surely this defect's, so these values are unchecked.", "cell": {"atoms": "In42 Ga14 Zn14 O98", "side_Å": 12.97, "film's_density_g/cm³": 6.27}, "site": "cell 8, site 148 (InGa2), an O that was chosen at random, apart from its cell's others", "charges": [{"charge": "+1", "start": {"it_is": "a fluoride ion", "its_anions": [{"atom": "F", "its_metals_(and_how_many_O_each_has)": "Ga at 1.92 Å (4 O), Ga at 2.25 Å (5 O), In at 2.57 Å (5 O)", "Bader_charge_e": -0.79}]}, "search": "18 relaxations at neighbouring places, 14 NEBs and 20 saddles, some of which may be the same", "hops": [{"hop": "F moves to another place", "its_move_Å": 3.45, "its_metals": {"kept": "none", "lost": "InGa2", "gained": "In2Zn"}, "from_its_site_at_the_start_and_the_end_Å": [0.2, 3.6], "an_O_ends_within_1_Å_of_where_it_was": false, "saddles_on_the_way": 1, "film's_change": {"furthest_move": "F by 3.45 Å", "move_over_0.5_Å": "1 F, 2 O and 1 Zn", "bonds_broken": "1 In–O and 3 Zn–O"}, "saddle": {"its_unstable_mode_moves_most": "F", "its_anions": [{"atom": "F", "its_metals_(and_how_many_O_each_has)": "Ga at 2.06 Å (4 O), In at 2.26 Å (4 O), In at 2.61 Å (5 O)", "Bader_charge_e": -0.82}], "atoms_within_3.5_Å_of_the_moving_F_xyz": "F 0.00 0.00 0.00; Ga -2.04 -0.01 -0.26; In 2.09 0.55 -0.65; O -1.89 -1.08 1.23; In -0.17 -0.95 2.43; O 1.97 -1.48 -1.01; O -2.02 1.74 0.36; O 1.04 2.15 -1.26; O -1.92 0.52 -2.11; O -0.18 1.09 2.81; O 1.03 -2.47 1.58; In 0.03 3.12 0.33; O 2.91 0.36 1.28; In -0.40 1.98 -2.74; Zn -1.94 1.72 2.30; In 1.12 -3.28 -0.32", "imaginary_wavenumber_cm⁻¹": 73}, "end": {"it_is": "a fluoride ion", "its_anions": [{"atom": "F", "its_metals_(and_how_many_O_each_has)": "Zn at 2.12 Å (3 O), In at 2.18 Å (5 O), In at 2.39 Å (6 O)", "Bader_charge_e": -0.81}]}, "end_over_the_start_eV": {"r²SCAN": 0.5, "HSE06": 0.54, "DD-PBE0": 0.53, "HISS": 0.48, "HSE06, relaxed": 0.54}, "barrier_eV": {"r²SCAN": 0.93, "HSE06": 0.87, "DD-PBE0": 0.86, "HISS": 0.76, "HSE06, relaxed": 0.87}, "barrier's_range_across_methods": {"eV": 0.17, "percent_of_their_mean": 20}, "repeats": [{"method": "r²SCAN in VASP 6.6.1, with its usual PAW potentials (In_d, Ga_d, Zn, O and F), at 600 eV and at the same k-point and structures. Where a filled level lies within 0.5 eV of the conduction edge, the lower of a singlet and a triplet is taken. A charged cell's PBEsol start warns of BRMIX, as it begins from neutral atoms.", "barrier_eV": 1.02}], "zero-point_change_eV": 0.04, "rates": {"100 °C": {"prefactor_THz": 2.0, "log10_of_the_rate_per_second": {"r²SCAN": -0.3, "HSE06": 0.5, "DD-PBE0": 0.7, "HISS": 2.0, "HSE06, relaxed": 0.5}, "range_in_decades": 2.3}, "250 °C": {"prefactor_THz": 2.7, "log10_of_the_rate_per_second": {"r²SCAN": 3.5, "HSE06": 4.0, "DD-PBE0": 4.1, "HISS": 5.1, "HSE06, relaxed": 4.0}, "range_in_decades": 1.6}, "400 °C": {"prefactor_THz": 3.0, "log10_of_the_rate_per_second": {"r²SCAN": 5.5, "HSE06": 6.0, "DD-PBE0": 6.0, "HISS": 6.8, "HSE06, relaxed": 5.9}, "range_in_decades": 1.3}}}], "barriers_of_the_other_hops_that_were_found,_in_r²SCAN_at_the_lower_cutoff_eV": [1.31, 1.51, 1.65, 2.63]}], "note_on_the_runs": "A run of rough relaxations has up to four, with the time of all and the steps of the longest.", "run_times": ["rough r²SCAN relaxations of a search, in our DFT code, 5 runs (168 atoms): 390 to 2,382 s each on 4 vCPUs (AMD EPYC, Intel Xeon).", "rough r²SCAN bands, with their saddles and descents, in our DFT code, 14 runs (168 atoms): 549 to 5,668 s each on 4 vCPUs (AMD EPYC, Intel Xeon).", "r²SCAN saddle search and single point, in our DFT code (168 atoms): 794 s on 8 vCPUs (Intel Xeon).", "single points in HSE06, DD-PBE0, HISS, with the search for lower states, in our DFT code, 2 runs (168 atoms): 43 to 47 s each on one H100.", "HSE06 saddle search and single point, in our DFT code (168 atoms): 37 s on one H100.", "r²SCAN relaxation and single point, in our DFT code (168 atoms): 312 s on 8 vCPUs (AMD EPYC).", "HSE06 relaxation and single point, in our DFT code (168 atoms): 43 s on one H100.", "the whole cell's rough r²SCAN force constants, by finite differences, in our DFT code, 2 runs (168 atoms): 206 to 209 s each on one H100."]}